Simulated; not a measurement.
{"formula": "Rb3Al2As3", "space_group": "P2_1/m", "property": "band gap", "method": {"name": "HSE06, without phonons or spin–orbit coupling, but for the values that name the coupling", "program": "dft", "known_error": "In our tests on 150 semiconductors to which it gave 1 to 4 eV, HSE06 missed the measured gap by 0.3 eV on average, and was up to about 1 eV too narrow in ionic ones."}, "structure": {"cell": {"a": 7.77, "b": 5.963, "c": 10.647, "beta": 109.86}, "sites": [["Rb", "2e", 0.0285, 0.25, 0.1466], ["Rb", "2e", 0.3569, 0.25, 0.9383], ["Rb", "2e", 0.9592, 0.25, 0.5905], ["Al", "4f", 0.485, 0.0003, 0.3462], ["As", "2e", 0.3174, 0.25, 0.4645], ["As", "2e", 0.6724, 0.25, 0.2641], ["As", "2e", 0.7279, 0.25, 0.8187]], "relaxed_in": "r²SCAN+rVV10", "starting_structure": "a guess, made by putting other elements into another crystal's structure, and relaxing or resizing it with learned potentials"}, "values": {"band_gap_eV": 2.06, "gap_type": "direct", "valence_top_at": "Γ", "conduction_bottom_at": "Γ", "least_direct_gap_eV": 2.06, "band_gap_with_spin_orbit_eV": 2.06}, "ground_state": {"method": "r²SCAN+rVV10", "program": "dft", "energy_above_hull_meV_per_atom": 0, "band_gap_eV": 1.78, "magnetic_order": "none"}, "notes_on_the_results": {"notes": ["Spin–orbit coupling doesn't change the gap in r²SCAN on this structure, and so is taken not to change HSE06's."]}, "run_times": {"this_property": ["HSE06 single point with band energies (16 atoms, 24 k-points, bands at 9 k-points): 47 s on 16 vCPUs (Intel Xeon).", "r²SCAN single point (16 atoms, 24 k-points): 12 s on 4 vCPUs (Intel Xeon).", "r²SCAN single point (16 atoms, 96 k-points): 16 s on 16 vCPUs (Intel Xeon).", "r²SCAN single point with band energies (16 atoms, 24 k-points, bands at 63 k-points): 8 s on 16 vCPUs (AMD EPYC).", "r²SCAN single point with band energies (16 atoms, 24 k-points, bands at 5 k-points): 16 s on 4 vCPUs (Intel Xeon).", "r²SCAN+SOC single point with band energies (16 atoms, 24 k-points, with a search for the band edges over many further k-points): 10 s on 16 vCPUs (AMD EPYC).", "Together these used 23 vCPU-minutes.", "Of these, the runs added for a study of the band edges with spin–orbit coupling (methods run: r²SCAN, r²SCAN+SOC) used 11 vCPU-minutes.", "A calculation may also rest on runs that weren't added for it."]}}